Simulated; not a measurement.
{"material": "Ibam Ba₂ZnAs₂(110) on P-6m2 GaSe(0001)", "family": "junctions of semiconductors and insulators", "design": {"substrate": "GaSe", "film": "Ba2ZnAs2", "fit": 1}, "method": "One abrupt interface between two stoichiometric slabs in vacuum, at 0 K, with the film strained to the substrate. Indices are on the axes of each space group's standard setting. Each crystal was relaxed beforehand in r²SCAN+rVV10 in VASP. The learned potential PET-MAD ranked its faces and endings, and with D3 chose the arrangement, and but for magnetic metals and some other magnets set the film's thinning and inner displacements and each slab's far face, which DFT holds as they are. r²SCAN+rVV10 in our DFT code (PAW, 480 eV, dipole correction) relaxed up to 6 Å on each side of the interface, and the same atoms of each slab alone, for up to three pairs of endings. The values are those of the pair with the highest work of separation less the cost of its two cuts, which is the potential's less what the bare slabs gain in DFT. Band edges are those of the unstrained bulk crystals in HSE06, plus any spin–orbit shift from r²SCAN in VASP, lined up by the atoms' potentials in each slab's middle, and followed to the interface along any field there.", "check_against_measurements": {"summary": "The valence offsets were compared with published measurements on 103 pairs, whatever face was measured, and the conduction offsets on 40, many of them derived from measured gaps. They were 0.91 and 0.93 eV off (root mean square). Half of the valence offsets were within 0.38 eV, but 19 missed by over 1 eV, and the worst by 3.9 eV. Sorted afterwards, those with a face that is said to be made neutral by a partly filled plane, or with a warning of a field, did no better than predicting no change, and those with a gap of over 6 eV were about 1.2 eV off. The work and the dipole are unchecked. About a fifth of the library was added after this comparison: most of its magnets, ordered alloys and semimetals, every crystal of over 24 atoms, and those with Pr, Nd or a noble gas.", "properties": {"valence offset": {"bar": "missed, with a mean error in a change of 0.92 eV, against a bar of 0.35 and 1.76 for predicting no change", "least_change_taken_as_resolved": "0.95 eV"}, "conduction offset": {"bar": "missed, with a mean error in a change of 0.70 eV, against a bar of 0.35 and 1.42 for predicting no change", "least_change_taken_as_resolved": "0.95 eV"}}}, "known_limit": "Our DFT code often warns that a k-mesh, which is shifted off Γ, lacks the crystal's symmetry. For 107 bulk crystals with that warning, the HSE06 gaps were within 0.1 eV of VASP's. Its effect on the slabs is untested.", "warnings": ["Nothing tests how far the two crystals would react in time, or whether this interface could be grown. Other faces, endings or oxygen contents can give very different values."], "caution": "Some of these results are doubtful; see the notes after them.", "substrate": {"formula": "GaSe", "space_group": "P-6m2", "lattice_lengths_A": [3.76, 3.76, 16.028], "face": "(0001)", "cells_in_the_ending": 1, "outer_planes_before_relaxing": "Se, Ga at 1.2 Å", "on_the_relaxed_bare_face": "each element's outermost atom lies at a depth of 0.0 Å for Se and 1.2 Å for Ga", "hse06_gap_eV": 1.78, "r2scan_rvv10_gap_without_spin_orbit_coupling_eV": 1.39, "spin_orbit_coupling_included": true, "bare_ionisation_energy_eV": 5.41, "bare_electron_affinity_eV": 3.63}, "film": {"formula": "Ba2ZnAs2", "space_group": "Ibam", "lattice_lengths_A": [6.881, 13.437, 6.543], "face": "(110)", "cells_in_the_ending": 1, "outer_planes_before_relaxing": "Ba, As at 0.8 Å, Ba at 1.7 Å, As at 2.1 Å", "on_the_relaxed_bare_face": "each element's outermost atom lies at a depth of 0.0 Å for Ba, 0.7 Å for As and 2.6 Å for Zn", "note": "The lattice lengths are the unstrained crystal's, and the bare levels the strained film's.", "hse06_gap_eV": 1.12, "r2scan_rvv10_gap_without_spin_orbit_coupling_eV": 0.87, "spin_orbit_coupling_included": true, "bare_ionisation_energy_eV": 2.51, "bare_electron_affinity_eV": 1.4}, "fit": "2 cells of Ba₂ZnAs₂(110) on 8 of GaSe(0001), with [001] along [1-100], in 97.9 Å² and 208 atoms; the film is strained by −0.4% and −0.5% in the plane and +0.5% along its normal", "values": {"valence_offset_eV": 1.5, "conduction_offset_eV": 0.84, "work_of_separation_J_per_m2": 0.31, "shortest_distance_across_A": 3.35, "interface_dipole_eV": -1.4, "alignment": "staggered (type II), with the lower conduction edge in GaSe and the higher valence edge in Ba₂ZnAs₂"}, "standard_errors": {"valence_offset_eV": 0.2, "conduction_offset_eV": 0.2, "interface_dipole_eV": 0.2, "shortest_distance_across_A": 0.01}, "definitions": {"valence_offset_eV": "The film's valence edge less the substrate's.", "conduction_offset_eV": "The film's conduction edge less the substrate's.", "work_of_separation_J_per_m2": "The energy to part the interface into two relaxed slabs, with the film still strained.", "shortest_distance_across_A": "The shortest distance between an atom of the substrate and one of the film.", "interface_dipole_eV": "How far joining raises the film's levels against the substrate's, from where a common vacuum level puts them.", "standard_errors": "Rough allowances for tied endings, a field in a slab, charge in r²SCAN's bands or a semimetal's gap on the k-mesh. They aren't statistical, and leave out the method's own error."}, "search": ["the learned potential PET-MAD, with D3's dispersion, relaxed 32 placings of 2 pairs of endings, and has a work of separation of 0.42 J/m² for this one", "GaSe ends, before relaxing and in one cell of its face, in Se, Ga at 1.2 Å", "Ba₂ZnAs₂ ends, before relaxing and in one cell of its face, in Ba, As at 0.8 Å, Ba at 1.7 Å, As at 2.1 Å"], "other_endings": ["in the same DFT with GaSe ending in another arrangement of the same planes, which ranks 0.00 J/m² behind: valence offset +1.50 eV, conduction offset +0.84 eV, dipole −1.42 eV and work of separation 0.31 J/m², with a bare ionisation energy of 5.43 eV for GaSe and Ba–Se nearest across (its joined cell's furthest atom, of Ba, moved 0.23 Å; less sure, for charge in r²SCAN's own bands)", "another pair of endings ties with the first, in this ranking or in the potential's alone, so its values could have come first"], "bonding": "shortest distance across 3.35 Å (Ba–Se, the film's atom first); contacts within 1.17 times their covalent radii and 0.7 Å of both atoms' shortest: Ba–Se 6.1 per nm² at 3.35–3.85 Å", "structure": {"cell_A": [[0.0, 6.512, 0.0], [-15.039, 0.0, 0.0], [0.0, 0.0, 69.12]], "symbols": "Se Ga Ga Se Se Ga Ga Se Se Ga Ga Se Se Ga Ga Se Se Ga Ga Se Se Ga Ga Se Se Ga Ga Se Se Ga Ga Se Se Ga Ga Se Se Ga Ga Se Se Ga Ga Se Se Ga Ga Se Se Ga Ga Se Se Ga Ga Se Se Ga Ga Se Se Ga Ga Se Se Ga Ga Se Se Ga Ga Se Se Ga Ga Se Se Ga Ga Se Se Ga Ga Se Se Ga Ga Se Se Ga Ga Se Se Ga Ga Se Se Ga Ga Se Se Ga Ga Se Se Ga Ga Se Se Ga Ga Se Se Ga Ga Se Se Ga Ga Se Se Ga Ga Se Se Ga Ga Se Ba As Ba As Zn Zn As Ba As Ba Ba As Ba As Zn Zn As Ba As Ba Ba As Ba As Zn Zn As Ba As Ba Ba As Ba As Zn Zn As Ba As Ba Ba As Ba As Zn Zn As Ba As Ba Ba As Ba As Zn Zn As Ba As Ba Ba As Ba As Zn Zn As Ba As Ba Ba As Ba As Zn Zn As Ba As Ba", "substrate_atoms": 128, "positions_from_the_learned_potential_A": [[-11.28, 0.0, 6.99], [-11.28, 2.17, 8.15], [-11.28, 2.17, 10.59], [-11.28, 6.51, 11.75], [-9.4, 1.09, 15.02], [-11.28, 6.51, 16.18], [-11.28, 6.51, 18.61], [-9.4, 1.09, 19.77], [-11.28, 6.51, 23.03], [-11.28, 2.17, 24.19], [-11.28, 2.17, 26.62], [-11.28, 6.51, 27.78], [-9.4, 1.09, 31.05], [-11.28, 6.51, 32.2], [-11.3, 6.48, 34.66], [-9.41, 1.1, 35.83], [-13.16, 3.26, 6.99], [-13.16, 5.43, 8.15], [-13.16, 5.43, 10.59], [-13.16, 3.26, 11.75], [-11.28, 4.34, 15.02], [-13.16, 3.26, 16.18], [-13.16, 3.26, 18.61], [-11.28, 4.34, 19.77], [-13.16, 3.26, 23.03], [-13.16, 5.43, 24.19], [-13.16, 5.43, 26.62], [-13.16, 3.26, 27.78], [-11.28, 4.34, 31.05], [-13.15, 3.25, 32.2], [-13.1, 3.25, 34.66], [-11.26, 4.34, 35.9], [-7.52, 0.0, 6.99], [-7.52, 2.17, 8.15], [-7.52, 2.17, 10.59], [-7.52, 6.51, 11.75], [-5.64, 1.09, 15.02], [-7.52, 6.51, 16.18], [-7.52, 6.51, 18.61], [-5.64, 1.09, 19.77], [-7.52, 6.51, 23.03], [-7.52, 2.17, 24.19], [-7.52, 2.17, 26.62], [-7.52, 6.51, 27.78], [-5.64, 1.09, 31.05], [-7.52, 0.0, 32.19], [-7.52, 0.05, 34.64], [-5.64, 1.1, 35.86], [-9.4, 3.26, 6.99], [-9.4, 5.43, 8.15], [-9.4, 5.43, 10.59], [-9.4, 3.26, 11.75], [-7.52, 4.34, 15.02], [-9.4, 3.26, 16.18], [-9.4, 3.26, 18.61], [-7.52, 4.34, 19.77], [-9.4, 3.26, 23.03], [-9.4, 5.43, 24.19], [-9.4, 5.43, 26.62], [-9.4, 3.26, 27.78], [-7.52, 4.34, 31.05], [-9.41, 3.26, 32.18], [-9.42, 3.26, 34.61], [-7.5, 4.35, 35.73], [-3.76, 0.0, 6.99], [-3.76, 2.17, 8.15], [-3.76, 2.17, 10.59], [-3.76, 0.0, 11.75], [-1.88, 1.09, 15.02], [-3.76, 0.0, 16.18], [-3.76, 0.0, 18.61], [-1.88, 1.09, 19.77], [-3.76, 0.0, 23.03], [-3.76, 2.17, 24.19], [-3.76, 2.17, 26.62], [-3.76, 0.0, 27.78], [-1.88, 1.09, 31.05], [-3.77, 6.51, 32.2], [-3.76, 6.48, 34.67], [-1.88, 1.07, 35.82], [-5.64, 3.26, 6.99], [-5.64, 5.43, 8.15], [-5.64, 5.43, 10.59], [-5.64, 3.26, 11.75], [-3.76, 4.34, 15.02], [-5.64, 3.26, 16.18], [-5.64, 3.26, 18.61], [-3.76, 4.34, 19.77], [-5.64, 3.26, 23.03], [-5.64, 5.43, 24.19], [-5.64, 5.43, 26.62], [-5.64, 3.26, 27.78], [-3.76, 4.34, 31.05], [-5.63, 3.25, 32.18], [-5.59, 3.24, 34.62], [-3.75, 4.32, 35.91], [-0.0, 0.0, 6.99], [-0.0, 2.17, 8.15], [-15.04, 2.17, 10.59], [0.0, 0.0, 11.75], [-13.16, 1.09, 15.02], [0.0, 0.0, 16.18], [0.0, 0.0, 18.61], [-13.16, 1.09, 19.77], [0.0, 0.0, 23.03], [0.0, 2.17, 24.19], [0.0, 2.17, 26.62], [0.0, 0.0, 27.78], [-13.16, 1.09, 31.05], [-0.0, 0.01, 32.16], [-15.03, 0.01, 34.58], [-13.16, 1.07, 35.86], [-1.88, 3.26, 6.99], [-1.88, 5.43, 8.15], [-1.88, 5.43, 10.59], [-1.88, 3.26, 11.75], [0.0, 4.34, 15.02], [-1.88, 3.26, 16.18], [-1.88, 3.26, 18.61], [0.0, 4.34, 19.77], [-1.88, 3.26, 23.03], [-1.88, 5.43, 24.19], [-1.88, 5.43, 26.62], [-1.88, 3.26, 27.78], [0.0, 4.34, 31.05], [-1.89, 3.26, 32.2], [-1.91, 3.26, 34.65], [-15.02, 4.34, 35.75], [-7.3, 6.02, 62.13], [-7.3, 2.76, 61.46], [-4.13, 2.77, 60.6], [-4.85, 6.02, 60.16], [-6.71, 4.34, 59.53], [-6.71, 1.19, 59.53], [-1.1, 2.77, 59.06], [-1.87, 6.02, 58.68], [-6.01, 2.76, 57.68], [-5.95, 6.02, 56.88], [-2.99, 2.75, 56.18], [-2.92, 6.02, 55.35], [-7.16, 2.77, 54.48], [-7.89, 5.99, 54.04], [-2.28, 1.13, 53.44], [-2.26, 4.39, 53.46], [-4.17, 2.78, 52.86], [-4.9, 6.01, 52.43], [-1.63, 6.01, 51.55], [-1.56, 2.77, 50.72], [-6.11, 2.75, 50.02], [-6.05, 6.02, 49.2], [-2.77, 6.02, 48.32], [-3.5, 2.74, 47.88], [-5.4, 1.13, 47.29], [-5.39, 4.39, 47.31], [-7.3, 2.78, 46.71], [-8.03, 6.01, 46.27], [-4.75, 6.01, 45.4], [-4.68, 2.77, 44.57], [-1.72, 6.0, 43.87], [-1.68, 2.81, 43.12], [-5.78, 5.98, 41.99], [-6.57, 2.69, 41.72], [-8.52, 0.99, 41.25], [-8.49, 4.35, 41.23], [-2.82, 6.08, 40.56], [-3.55, 2.88, 39.86], [-7.87, 5.91, 39.38], [-7.83, 2.61, 38.59], [-14.82, 2.76, 62.13], [-14.82, 6.02, 61.46], [-11.65, 6.02, 60.6], [-12.37, 2.76, 60.16], [-14.23, 1.08, 59.53], [-14.23, 4.44, 59.53], [-8.62, 6.02, 59.06], [-9.39, 2.76, 58.68], [-13.53, 6.02, 57.68], [-13.47, 2.77, 56.88], [-10.51, 6.0, 56.18], [-10.44, 2.77, 55.35], [-14.68, 6.02, 54.48], [-0.37, 2.74, 54.04], [-9.8, 4.38, 53.44], [-9.78, 1.14, 53.46], [-11.69, 6.04, 52.86], [-12.42, 2.75, 52.43], [-9.15, 2.75, 51.55], [-9.08, 6.02, 50.72], [-13.63, 6.0, 50.02], [-13.57, 2.77, 49.2], [-10.29, 2.77, 48.32], [-11.02, 5.99, 47.88], [-12.92, 4.38, 47.29], [-12.91, 1.14, 47.31], [-14.81, 6.04, 46.71], [-0.51, 2.75, 46.27], [-12.27, 2.75, 45.4], [-12.2, 6.02, 44.57], [-9.24, 2.75, 43.87], [-9.19, 5.94, 43.12], [-13.33, 2.78, 42.0], [-14.1, 6.06, 41.73], [-0.99, 4.4, 41.22], [-1.03, 1.25, 41.24], [-10.34, 2.66, 40.6], [-11.06, 5.89, 39.95], [-0.35, 2.83, 39.38], [-0.28, 6.14, 38.59]], "relaxed_positions_A": [[-11.28, 0.0, 6.99], [-11.28, 2.17, 8.15], [-11.28, 2.17, 10.59], [-11.28, 6.51, 11.75], [-9.4, 1.09, 15.02], [-11.28, 6.51, 16.18], [-11.28, 6.51, 18.61], [-9.4, 1.09, 19.77], [-11.28, 6.51, 23.03], [-11.28, 2.17, 24.19], [-11.28, 2.17, 26.62], [-11.28, 6.51, 27.78], [-9.4, 1.09, 31.05], [-11.28, 6.51, 32.2], [-11.3, 6.49, 34.64], [-9.42, 1.1, 35.81], [-13.16, 3.26, 6.99], [-13.16, 5.43, 8.15], [-13.16, 5.43, 10.59], [-13.16, 3.26, 11.75], [-11.28, 4.34, 15.02], [-13.16, 3.26, 16.18], [-13.16, 3.26, 18.61], [-11.28, 4.34, 19.77], [-13.16, 3.26, 23.03], [-13.16, 5.43, 24.19], [-13.16, 5.43, 26.62], [-13.16, 3.26, 27.78], [-11.28, 4.34, 31.05], [-13.15, 3.25, 32.21], [-13.12, 3.24, 34.65], [-11.27, 4.34, 35.85], [-7.52, 0.0, 6.99], [-7.52, 2.17, 8.15], [-7.52, 2.17, 10.59], [-7.52, 6.51, 11.75], [-5.64, 1.09, 15.02], [-7.52, 6.51, 16.18], [-7.52, 6.51, 18.61], [-5.64, 1.09, 19.77], [-7.52, 6.51, 23.03], [-7.52, 2.17, 24.19], [-7.52, 2.17, 26.62], [-7.52, 6.51, 27.78], [-5.64, 1.09, 31.05], [-7.52, 0.0, 32.2], [-7.52, 0.05, 34.64], [-5.64, 1.1, 35.84], [-9.4, 3.26, 6.99], [-9.4, 5.43, 8.15], [-9.4, 5.43, 10.59], [-9.4, 3.26, 11.75], [-7.52, 4.34, 15.02], [-9.4, 3.26, 16.18], [-9.4, 3.26, 18.61], [-7.52, 4.34, 19.77], [-9.4, 3.26, 23.03], [-9.4, 5.43, 24.19], [-9.4, 5.43, 26.62], [-9.4, 3.26, 27.78], [-7.52, 4.34, 31.05], [-9.41, 3.26, 32.19], [-9.42, 3.25, 34.61], [-7.51, 4.35, 35.72], [-3.76, 0.0, 6.99], [-3.76, 2.17, 8.15], [-3.76, 2.17, 10.59], [-3.76, 0.0, 11.75], [-1.88, 1.09, 15.02], [-3.76, 0.0, 16.18], [-3.76, 0.0, 18.61], [-1.88, 1.09, 19.77], [-3.76, 0.0, 23.03], [-3.76, 2.17, 24.19], [-3.76, 2.17, 26.62], [-3.76, 0.0, 27.78], [-1.88, 1.09, 31.05], [-3.77, 6.51, 32.21], [-3.77, 6.49, 34.65], [-1.88, 1.07, 35.8], [-5.64, 3.26, 6.99], [-5.64, 5.43, 8.15], [-5.64, 5.43, 10.59], [-5.64, 3.26, 11.75], [-3.76, 4.34, 15.02], [-5.64, 3.26, 16.18], [-5.64, 3.26, 18.61], [-3.76, 4.34, 19.77], [-5.64, 3.26, 23.03], [-5.64, 5.43, 24.19], [-5.64, 5.43, 26.62], [-5.64, 3.26, 27.78], [-3.76, 4.34, 31.05], [-5.63, 3.25, 32.19], [-5.61, 3.24, 34.61], [-3.76, 4.33, 35.84], [-0.0, 0.0, 6.99], [-0.0, 2.17, 8.15], [-15.04, 2.17, 10.59], [0.0, 0.0, 11.75], [-13.16, 1.09, 15.02], [0.0, 0.0, 16.18], [0.0, 0.0, 18.61], [-13.16, 1.09, 19.77], [0.0, 0.0, 23.03], [0.0, 2.17, 24.19], [0.0, 2.17, 26.62], [0.0, 0.0, 27.78], [-13.16, 1.09, 31.05], [0.0, 0.01, 32.18], [-15.04, -0.0, 34.59], [-13.17, 1.06, 35.83], [-1.88, 3.26, 6.99], [-1.88, 5.43, 8.15], [-1.88, 5.43, 10.59], [-1.88, 3.26, 11.75], [0.0, 4.34, 15.02], [-1.88, 3.26, 16.18], [-1.88, 3.26, 18.61], [0.0, 4.34, 19.77], [-1.88, 3.26, 23.03], [-1.88, 5.43, 24.19], [-1.88, 5.43, 26.62], [-1.88, 3.26, 27.78], [0.0, 4.34, 31.05], [-1.88, 3.25, 32.2], [-1.91, 3.25, 34.64], [-15.03, 4.33, 35.74], [-7.28, 6.01, 62.11], [-7.29, 2.75, 61.43], [-4.11, 2.76, 60.57], [-4.83, 6.01, 60.13], [-6.69, 4.33, 59.51], [-6.69, 1.18, 59.51], [-1.08, 2.76, 59.03], [-1.85, 6.01, 58.65], [-5.99, 2.75, 57.65], [-5.94, 6.02, 56.86], [-2.97, 2.74, 56.15], [-2.9, 6.01, 55.33], [-7.15, 2.76, 54.46], [-7.87, 5.98, 54.01], [-2.26, 1.12, 53.42], [-2.25, 4.38, 53.44], [-4.15, 2.77, 52.84], [-4.88, 6.0, 52.4], [-1.61, 6.0, 51.53], [-1.54, 2.76, 50.7], [-6.09, 2.74, 50.0], [-6.03, 6.01, 49.17], [-2.75, 6.02, 48.3], [-3.48, 2.73, 47.86], [-5.39, 1.12, 47.26], [-5.37, 4.38, 47.28], [-7.28, 2.77, 46.68], [-8.01, 6.0, 46.25], [-4.73, 6.0, 45.37], [-4.67, 2.76, 44.55], [-1.7, 5.99, 43.84], [-1.65, 2.78, 43.06], [-5.81, 5.99, 42.02], [-6.54, 2.71, 41.69], [-8.5, 1.03, 41.2], [-8.48, 4.37, 41.18], [-2.83, 6.04, 40.56], [-3.54, 2.8, 39.99], [-7.85, 5.95, 39.3], [-7.83, 2.65, 38.6], [-14.8, 2.75, 62.11], [-14.8, 6.01, 61.43], [-11.63, 6.01, 60.57], [-12.35, 2.75, 60.13], [-14.21, 1.07, 59.51], [-14.21, 4.43, 59.51], [-8.6, 6.01, 59.03], [-9.37, 2.75, 58.65], [-13.51, 6.01, 57.65], [-13.46, 2.76, 56.86], [-10.49, 5.99, 56.15], [-10.42, 2.76, 55.33], [-14.67, 6.02, 54.46], [-0.35, 2.73, 54.01], [-9.78, 4.37, 53.42], [-9.77, 1.13, 53.44], [-11.67, 6.03, 52.84], [-12.4, 2.74, 52.4], [-9.13, 2.74, 51.53], [-9.06, 6.02, 50.7], [-13.61, 5.99, 50.0], [-13.55, 2.76, 49.17], [-10.27, 2.76, 48.3], [-11.0, 5.98, 47.86], [-12.91, 4.37, 47.26], [-12.89, 1.13, 47.28], [-14.8, 6.03, 46.68], [-0.49, 2.74, 46.25], [-12.25, 2.74, 45.37], [-12.19, 6.02, 44.55], [-9.22, 2.74, 43.84], [-9.17, 5.96, 43.06], [-13.34, 2.76, 42.02], [-14.07, 6.03, 41.7], [-0.97, 4.37, 41.18], [-0.99, 1.2, 41.2], [-10.35, 2.7, 40.58], [-11.05, 5.95, 40.02], [-0.33, 2.79, 39.3], [-0.29, 6.09, 38.6]], "largest_force_eV_per_A": 0.024}, "notes_on_the_results": {"warnings": ["In r²SCAN's narrower gaps the two crystals' bands overlap, so charge that passes between them may make the offsets too small."]}, "run_times": ["structure search with the learned potential PET-MAD and D3 (208 atoms): 277 s on 16 vCPUs (AMD EPYC).", "r²SCAN+rVV10 potentials and edges of a bulk crystal in our DFT code, 2 runs (8 to 10 atoms): 5 to 11 s each on 16 vCPUs (AMD EPYC).", "HSE06 band edges of a bulk crystal in our DFT code, 2 runs (8 to 10 atoms): 9 to 13 s each on 16 vCPUs (AMD EPYC).", "r²SCAN+rVV10 relaxation of a slab in our DFT code, 2 runs (208 atoms): 1,537 to 1,996 s each on 60 vCPUs (AMD EPYC, Intel Xeon).", "r²SCAN+rVV10 single point of a slab in our DFT code, 2 runs (208 atoms): 494 to 504 s each on 60 vCPUs (Intel Xeon).", "r²SCAN+rVV10 relaxation of a slab in our DFT code, 3 runs (80 to 128 atoms): 129 to 510 s each on 16 vCPUs (AMD EPYC).", "r²SCAN+rVV10 single point of a slab in our DFT code, 3 runs (80 to 128 atoms): 75 to 250 s each on 16 vCPUs (AMD EPYC, Intel Xeon)."]}